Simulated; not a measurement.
{"material": "I4/mmm NbGa₃(001) on F-43m AlAs(100)", "family": "metals on semiconductors and insulators", "design": {"substrate": "AlAs", "film": "NbGa3", "fit": 1}, "method": "One abrupt interface between two stoichiometric slabs in vacuum, at 0 K, with the film strained to the substrate. Each crystal was relaxed beforehand in r²SCAN+rVV10 in VASP. The learned potential PET-MAD ranked its faces and endings, and with D3 chose the arrangement, and but for a ferromagnet set the film's thinning and inner displacements and each slab's far face, which DFT holds as they are. r²SCAN+rVV10 in our DFT code (PAW, 480 eV, dipole correction) relaxed up to 6 Å on each side of the interface, and the same atoms of each slab alone, for up to three pairs of endings. The values are those of the pair with the highest work of separation less what its two cuts cost in the potential. Band edges are those of the unstrained bulk crystals in HSE06, plus any spin–orbit shift from r²SCAN in VASP, lined up by the atoms' potentials in each slab's middle, and followed to the interface along any field there.", "check_against_measurements": {"summary": "The barriers were compared with published measurements on 249 pairs, whatever face was measured and with a pair's two barriers related by its measured gap, and were 0.45 eV off for electrons and 0.53 for holes (root mean square), with the largest misses on wide gaps. Their differences between two substrates under one metal beat predicting none, though for electrons only narrowly without the gaps of over 5 eV, but those between two metals on one substrate didn't: they were 0.44 eV off against 0.38, though 70% of those measured at 0.2 eV or more had the right sign. The works were compared with those of 62 pairs, mostly from liquid drops on ceramics or glass and then raised by 28% (the median by which the solid metals' calculated surface energies exceed their liquids' measured surface tensions), and were 0.76 J/m² too high on average, most of all on nitrides, SiC and diamond, and their differences were worse than predicting none (1.04 against 0.54 J/m²). The dipole is unchecked. Where two metals' barriers were calculated to differ by 0.65 eV or more, the measured difference was typically a third of that, so a ranking of metals is the calculation's, and may not hold in real contacts. The 25 electron barriers that were calculated at 0.6 eV or less, with 1.5 eV or more for holes, were 0.5 eV too low on average. About a fifth of the library was added after this comparison: most of its magnets, ordered alloys and semimetals, every crystal of over 24 atoms, and those with Pr, Nd or a noble gas. Eleven electron barriers with those metals, seven of them Cr's, were then 0.77 eV off, or 0.43 without Cr on BN, which was 2.2 eV too low. Three more were stopped unfinished.", "properties": {"electron barrier": {"bar": "missed, with an error in a change of substrate of 0.63 eV, against a bar of 0.40 and 1.31 for predicting no change", "least_change_taken_as_resolved": "0.65 eV"}, "hole barrier": {"bar": "missed, with an error in a change of substrate of 0.80 eV, against a bar of 0.40 and 1.71 for predicting no change", "least_change_taken_as_resolved": "0.8 eV"}}, "failed": {"a barrier's change between two metals on one substrate": "an error of 0.44 eV, against a bar of 0.40 and 0.38 for predicting no change", "work of separation": "an error in a change of 1.04 J/m², against a bar of 0.45 and 0.54 for predicting no change"}}, "known_limit": "Against measurements of liquid metals on crystals with a gap, this method's works of separation did worse than predicting no change. They are those of ideal, clean faces, and can be many times the measured ones, above all on diamond, SiC and nitrides. Where a line on other endings gives only their values, their warnings weren't printed. Such an ending may have a field, charge in its bands, next to no gap or rearranged atoms, as about half of those in a test of junctions did. Our DFT code often warns that a k-mesh, which is shifted off Γ, lacks the crystal's symmetry. For 107 bulk crystals with that warning, the HSE06 gaps were within 0.1 eV of VASP's. Its effect on the slabs is untested.", "warnings": ["Nothing tests whether the two crystals would react, or whether this interface could be grown. Other faces, endings or oxygen contents can give very different values."], "caution": "Some of these results are doubtful; see the notes after them.", "substrate": {"formula": "AlAs", "space_group": "F-43m", "lattice_lengths_A": [5.667, 5.667, 5.667], "face": "(100)", "cells_in_the_ending": 2, "outer_planes_before_relaxing": "As, Al₂ at 1.4 Å, As₂ at 2.8 Å", "hse06_gap_eV": 1.98, "spin_orbit_coupling_included": true, "bare_ionisation_energy_eV": 6.67, "bare_electron_affinity_eV": 4.69}, "film": {"formula": "NbGa3", "space_group": "I4/mmm", "lattice_lengths_A": [3.779, 3.779, 8.69], "face": "(001)", "cells_in_the_ending": 1, "outer_planes_before_relaxing": "NbGa, Ga₂ at 2.2 Å", "bare_work_function_eV": 4.44}, "fit": "9 cells of NbGa₃(001) on 8 of AlAs(100), with [010] along [001], in 128.5 Å² and 220 atoms; the film is strained by +0.0% and +0.0% in the plane and +0.0% along its normal", "values": {"electron_barrier_eV": 1.19, "hole_barrier_eV": 0.79, "work_of_separation_J_per_m2": 1.85, "shortest_distance_across_A": 2.43, "interface_dipole_eV": -1.43}, "standard_errors": {"work_of_separation_J_per_m2": 0.23, "electron_barrier_eV": 0.15, "hole_barrier_eV": 0.15, "interface_dipole_eV": 0.61, "shortest_distance_across_A": 0.04}, "definitions": {"electron_barrier_eV": "The substrate's conduction edge less the Fermi level.", "hole_barrier_eV": "The Fermi level less the substrate's valence edge.", "work_of_separation_J_per_m2": "The energy to part the interface into two relaxed slabs, with the film still strained.", "shortest_distance_across_A": "The shortest distance between an atom of the substrate and one of the film.", "interface_dipole_eV": "How far joining raises the film's levels against the substrate's, from where a common vacuum level puts them.", "standard_errors": "Rough allowances for tied endings, a field in a slab or charge in r²SCAN's bands. They aren't statistical, and leave out the method's own error."}, "search": ["the learned potential PET-MAD, with D3's dispersion, relaxed 32 placings of 4 pairs of endings, and has a work of separation of 2.11 J/m² for this one", "AlAs(100) is made neutral by a partly filled outer plane, and ends, before relaxing and in 2 cells of its face, in As, Al₂ at 1.4 Å, As₂ at 2.8 Å", "NbGa₃ ends, before relaxing and in one cell of its face, in NbGa, Ga₂ at 2.2 Å"], "other_endings": ["in the same DFT with AlAs ending in Al, As₂ at 1.4 Å, Al₂ at 2.8 Å, which ranks 0.16 J/m² behind: electron barrier 0.89 eV, hole barrier 1.09 eV, dipole −0.20 eV and work of separation 1.39 J/m²", "in the same DFT with NbGa₃ ending in Ga₂, NbGa at 2.2 Å, which ranks 0.22 J/m² behind: electron barrier 1.12 eV, hole barrier 0.86 eV, dipole −1.19 eV and work of separation 1.62 J/m²", "another pair of endings ties with the first, in this ranking or in the potential's alone, so its values could have come first"], "bonding": "shortest distance across 2.43 Å (Ga–As, the film's atom first); contacts within 1.17 times their covalent radii and 0.7 Å of both atoms' shortest: Ga–As 4.7 per nm² at 2.43–2.55 Å, Nb–As 6.2 per nm² at 2.59–2.91 Å, Ga–Al 4.7 per nm² at 2.71–2.81 Å, Nb–Al 6.2 per nm² at 2.85–3.22 Å", "structure": {"cell_A": [[8.015, 8.015, 0.0], [-8.015, 8.015, 0.0], [0.0, 0.0, 46.08]], "symbols": "As Al Al As As Al Al As As Al Al As As Al Al As As Al Al As As Al Al As As Al Al As As Al Al As As Al Al As As Al Al As As Al Al As As Al Al As As Al Al As As Al Al As As Al Al As As Al Al As As Al Al As As Al Al As As Al Al As As Al Al As As Al Al As As Al Al As As Al Al As As Al Al As As Al Al As As Al Al As As Al Al As As Al Al As Ga Ga Nb Ga Ga Ga Nb Ga Ga Ga Nb Ga Ga Ga Nb Ga Ga Ga Nb Ga Ga Ga Nb Ga Ga Ga Nb Ga Ga Ga Nb Ga Ga Ga Nb Ga Ga Ga Nb Ga Ga Ga Nb Ga Ga Ga Nb Ga Ga Ga Nb Ga Ga Ga Nb Ga Ga Ga Nb Ga Ga Ga Nb Ga Ga Ga Nb Ga Ga Ga Nb Ga Ga Ga Nb Ga Ga Ga Nb Ga Ga Ga Nb Ga Ga Ga Nb Ga Ga Ga Nb Ga Ga Ga Nb Ga Ga Ga Nb Ga Ga Ga Nb Ga Ga Ga Nb Ga", "substrate_atoms": 112, "positions_from_the_learned_potential_A": [[-2.0, 3.98, 6.89], [-3.48, 4.01, 8.68], [-0.53, 4.01, 8.68], [-0.0, 6.01, 10.0], [0.0, 2.0, 9.99], [-2.0, 6.03, 11.42], [6.01, 9.99, 11.42], [-2.0, 4.01, 12.83], [2.0, 4.01, 12.83], [-0.0, 0.0, 14.25], [0.0, 4.01, 14.25], [-0.0, 6.01, 15.67], [0.0, 2.0, 15.67], [-2.0, 6.01, 17.08], [-2.0, 2.0, 17.08], [-2.0, 4.01, 18.5], [2.0, 4.01, 18.5], [-0.0, 0.0, 19.92], [0.0, 4.01, 19.92], [-0.02, 6.01, 21.35], [0.04, 1.99, 21.29], [1.98, 2.02, 22.75], [2.02, 6.04, 22.73], [-2.01, 4.01, 24.09], [1.93, 4.05, 24.14], [-0.04, 0.09, 25.62], [-0.03, 4.81, 25.57], [-0.43, 2.48, 26.38], [-6.01, 7.99, 6.89], [-7.49, 8.01, 8.68], [-4.53, 8.02, 8.68], [-4.01, 10.02, 10.0], [-4.0, 6.01, 9.99], [2.0, 2.03, 11.42], [2.0, 14.0, 11.42], [-6.01, 8.01, 12.83], [-2.0, 8.01, 12.83], [4.01, 12.02, 14.25], [-4.01, 8.01, 14.25], [-4.01, 10.02, 15.67], [-4.01, 6.01, 15.67], [-6.01, 10.02, 17.08], [-6.01, 6.01, 17.08], [-6.01, 8.01, 18.5], [-2.0, 8.01, 18.5], [4.01, 12.02, 19.92], [-4.01, 8.01, 19.92], [-3.98, 10.02, 21.38], [-4.04, 6.03, 21.29], [-2.08, 6.0, 22.71], [-1.94, 10.0, 22.79], [-6.01, 8.01, 24.18], [-1.95, 7.97, 24.2], [4.02, 11.23, 25.57], [-3.97, 7.93, 25.62], [-3.57, 5.53, 26.39], [2.01, 7.99, 6.89], [0.52, 8.01, 8.68], [3.48, 8.02, 8.68], [4.01, 10.02, 10.0], [4.01, 6.01, 9.99], [2.0, 10.04, 11.42], [2.0, 5.99, 11.42], [2.0, 8.01, 12.83], [6.01, 8.01, 12.83], [-4.01, 12.02, 14.25], [4.01, 8.01, 14.25], [4.01, 10.02, 15.67], [4.01, 6.01, 15.67], [2.0, 10.02, 17.08], [2.0, 6.01, 17.08], [2.0, 8.01, 18.5], [6.01, 8.01, 18.5], [-4.01, 12.02, 19.92], [4.01, 8.01, 19.92], [4.03, 10.02, 21.34], [4.01, 6.02, 21.31], [5.95, 6.03, 22.78], [-1.92, 2.01, 22.71], [2.0, 8.02, 24.16], [5.96, 8.07, 24.19], [-4.18, 11.51, 25.58], [3.93, 8.31, 25.69], [4.68, 5.7, 26.39], [-2.0, 12.0, 6.89], [-3.48, 12.02, 8.68], [-0.53, 12.02, 8.68], [-0.0, 14.03, 10.0], [0.0, 10.02, 9.99], [6.01, 6.03, 11.42], [-2.0, 9.99, 11.42], [-2.0, 12.02, 12.83], [2.0, 12.02, 12.83], [-0.0, 8.01, 14.25], [-0.0, 12.02, 14.25], [-0.0, 14.03, 15.67], [0.0, 10.02, 15.67], [6.01, 6.01, 17.08], [-2.0, 10.02, 17.08], [-2.0, 12.02, 18.5], [2.0, 12.02, 18.5], [0.0, 8.01, 19.92], [-0.0, 12.02, 19.92], [-0.02, 14.02, 21.38], [0.0, 10.01, 21.31], [1.98, 9.99, 22.72], [-5.99, 5.99, 22.75], [-2.01, 12.02, 24.23], [2.07, 11.98, 24.14], [0.07, 7.73, 25.69], [0.17, 12.55, 25.58], [-0.67, 10.34, 26.39], [4.68, 8.03, 39.19], [4.68, 5.35, 39.19], [6.01, 6.68, 36.87], [3.34, 6.69, 37.03], [4.68, 5.35, 34.77], [4.68, 8.02, 34.77], [3.34, 6.7, 32.58], [6.01, 6.69, 32.56], [4.68, 8.03, 30.36], [4.69, 5.37, 30.41], [0.59, 6.56, 28.2], [3.21, 6.83, 27.98], [-0.67, 2.68, 39.19], [7.35, 8.02, 39.19], [0.67, 1.34, 36.87], [6.01, 9.36, 37.03], [7.35, 8.02, 34.77], [-0.66, 2.68, 34.77], [6.01, 9.36, 32.6], [0.67, 1.34, 32.57], [-0.65, 2.65, 30.39], [7.36, 8.0, 30.44], [3.43, 9.48, 28.2], [6.01, 9.31, 27.95], [2.0, 5.35, 39.19], [2.01, 2.68, 39.19], [3.34, 4.01, 36.87], [0.67, 4.01, 37.03], [2.01, 2.68, 34.77], [2.01, 5.35, 34.77], [0.67, 4.02, 32.59], [3.34, 4.03, 32.56], [2.01, 5.36, 30.39], [2.03, 2.66, 30.4], [-1.99, 4.01, 28.26], [0.79, 3.91, 28.09], [-0.67, 13.37, 39.19], [-0.66, 10.69, 39.19], [0.67, 12.03, 36.87], [-2.0, 12.03, 37.03], [-0.66, 10.7, 34.77], [-0.66, 13.37, 34.77], [-2.0, 12.03, 32.61], [0.67, 12.02, 32.56], [-0.64, 13.36, 30.41], [-0.67, 10.68, 30.41], [3.41, 4.06, 28.32], [-2.0, 12.03, 28.04], [-6.01, 8.03, 39.19], [2.01, 13.36, 39.19], [-4.67, 6.68, 36.87], [0.67, 14.7, 37.03], [2.01, 13.37, 34.77], [-6.01, 8.02, 34.77], [0.67, 14.69, 32.62], [-4.67, 6.69, 32.57], [-6.0, 8.02, 30.45], [2.0, 13.38, 30.4], [6.06, 6.66, 28.34], [0.72, 14.55, 27.53], [-3.34, 10.7, 39.19], [-3.34, 8.02, 39.19], [-2.0, 9.36, 36.87], [-4.67, 9.36, 37.03], [-3.33, 8.02, 34.77], [-3.34, 10.7, 34.77], [-4.67, 9.37, 32.63], [-2.0, 9.36, 32.56], [-3.35, 10.7, 30.41], [-3.34, 8.05, 30.44], [0.69, 1.19, 28.36], [-4.71, 9.51, 27.53], [2.0, 10.7, 39.19], [2.01, 8.02, 39.19], [3.34, 9.36, 36.87], [0.67, 9.36, 37.03], [2.01, 8.02, 34.77], [2.01, 10.7, 34.77], [0.68, 9.34, 32.58], [3.34, 9.36, 32.54], [2.01, 10.69, 30.39], [2.01, 8.03, 30.36], [-2.04, 9.38, 28.34], [0.82, 9.2, 27.97], [-3.34, 5.35, 39.19], [4.68, 10.69, 39.19], [-2.0, 4.01, 36.87], [3.34, 12.03, 37.03], [4.68, 10.7, 34.77], [-3.34, 5.35, 34.77], [3.35, 12.03, 32.59], [-2.0, 4.02, 32.55], [-3.34, 5.38, 30.39], [4.7, 10.71, 30.37], [0.61, 11.98, 28.31], [3.24, 12.14, 28.1], [-0.67, 8.03, 39.19], [-0.66, 5.35, 39.19], [0.67, 6.68, 36.87], [-2.0, 6.69, 37.03], [-0.66, 5.35, 34.77], [-0.66, 8.02, 34.77], [-1.99, 6.68, 32.6], [0.67, 6.68, 32.54], [-0.65, 8.02, 30.36], [-0.68, 5.33, 30.37], [-4.69, 6.84, 28.36], [-1.99, 6.73, 27.96]], "relaxed_positions_A": [[-2.0, 3.98, 6.89], [-3.48, 4.01, 8.68], [-0.53, 4.01, 8.68], [0.0, 6.01, 10.0], [0.0, 2.0, 9.99], [-2.0, 6.03, 11.42], [6.01, 9.99, 11.42], [-2.0, 4.01, 12.83], [2.0, 4.01, 12.83], [0.0, 0.0, 14.25], [0.0, 4.01, 14.25], [0.0, 6.01, 15.67], [0.0, 2.0, 15.67], [-2.0, 6.01, 17.08], [-2.0, 2.0, 17.08], [-2.0, 4.01, 18.5], [2.0, 4.01, 18.5], [0.0, 0.0, 19.92], [0.0, 4.01, 19.92], [-0.02, 6.01, 21.35], [0.04, 1.99, 21.29], [1.98, 2.0, 22.78], [2.04, 6.03, 22.72], [-2.0, 4.01, 24.09], [1.93, 4.05, 24.15], [-0.06, 0.15, 25.68], [-0.0, 4.85, 25.61], [-0.52, 2.53, 26.39], [-6.01, 7.99, 6.89], [-7.49, 8.01, 8.68], [-4.53, 8.02, 8.68], [-4.01, 10.02, 10.0], [-4.0, 6.01, 9.99], [2.0, 2.03, 11.42], [2.0, 14.0, 11.42], [-6.01, 8.01, 12.83], [-2.0, 8.01, 12.83], [4.01, 12.02, 14.25], [-4.01, 8.01, 14.25], [-4.01, 10.02, 15.67], [-4.01, 6.01, 15.67], [-6.01, 10.02, 17.08], [-6.01, 6.01, 17.08], [-6.01, 8.01, 18.5], [-2.0, 8.01, 18.5], [4.01, 12.02, 19.92], [-4.01, 8.01, 19.92], [-4.0, 10.02, 21.38], [-4.05, 6.03, 21.29], [-2.08, 6.01, 22.71], [-1.95, 9.99, 22.77], [-6.01, 8.01, 24.26], [-1.96, 7.97, 24.22], [4.01, 11.18, 25.61], [-3.95, 7.86, 25.68], [-3.48, 5.48, 26.39], [2.01, 7.99, 6.89], [0.52, 8.01, 8.68], [3.48, 8.02, 8.68], [4.01, 10.02, 10.0], [4.01, 6.01, 9.99], [2.0, 10.04, 11.42], [2.0, 5.99, 11.42], [2.0, 8.01, 12.83], [6.01, 8.01, 12.83], [-4.01, 12.02, 14.25], [4.01, 8.01, 14.25], [4.01, 10.02, 15.67], [4.01, 6.01, 15.67], [2.0, 10.02, 17.08], [2.0, 6.01, 17.08], [2.0, 8.01, 18.5], [6.01, 8.01, 18.5], [-4.01, 12.02, 19.92], [4.01, 8.01, 19.92], [4.03, 10.02, 21.35], [4.01, 6.02, 21.3], [5.96, 6.04, 22.77], [-1.92, 2.01, 22.71], [2.0, 8.02, 24.15], [5.97, 8.07, 24.21], [-4.12, 11.64, 25.57], [3.91, 8.25, 25.71], [4.67, 5.81, 26.36], [-2.0, 12.0, 6.89], [-3.48, 12.02, 8.68], [-0.53, 12.02, 8.68], [0.0, 14.03, 10.0], [0.0, 10.02, 9.99], [6.01, 6.03, 11.42], [-2.0, 9.99, 11.42], [-2.0, 12.02, 12.83], [2.0, 12.02, 12.83], [0.0, 8.01, 14.25], [0.0, 12.02, 14.25], [0.0, 14.03, 15.67], [0.0, 10.02, 15.67], [6.01, 6.01, 17.08], [-2.0, 10.02, 17.08], [-2.0, 12.02, 18.5], [2.0, 12.02, 18.5], [0.0, 8.01, 19.92], [0.0, 12.02, 19.92], [-0.01, 14.03, 21.38], [-0.0, 10.01, 21.3], [1.97, 10.0, 22.72], [-5.99, 6.01, 22.78], [-2.0, 12.02, 24.16], [2.08, 11.98, 24.15], [0.09, 7.78, 25.72], [0.12, 12.41, 25.57], [-0.66, 10.23, 26.36], [4.68, 8.02, 39.28], [4.68, 5.34, 39.27], [6.01, 6.68, 36.95], [3.34, 6.68, 37.11], [4.68, 5.35, 34.85], [4.68, 8.02, 34.85], [3.34, 6.69, 32.63], [6.01, 6.68, 32.63], [4.68, 8.04, 30.42], [4.7, 5.36, 30.45], [0.61, 6.56, 28.26], [3.23, 6.82, 28.04], [-0.67, 2.68, 39.28], [7.35, 8.02, 39.27], [0.67, 1.34, 36.95], [6.02, 9.35, 37.11], [7.35, 8.02, 34.85], [-0.66, 2.68, 34.85], [6.02, 9.36, 32.66], [0.67, 1.34, 32.63], [-0.66, 2.65, 30.44], [7.35, 8.0, 30.48], [3.4, 9.48, 28.26], [5.97, 9.33, 28.02], [2.01, 5.35, 39.28], [2.01, 2.67, 39.27], [3.34, 4.01, 36.95], [0.67, 4.01, 37.11], [2.01, 2.68, 34.85], [2.01, 5.35, 34.85], [0.67, 4.01, 32.64], [3.35, 4.02, 32.64], [2.01, 5.35, 30.45], [2.02, 2.68, 30.45], [-2.0, 4.01, 28.31], [0.79, 3.92, 28.05], [-0.67, 13.36, 39.28], [-0.66, 10.69, 39.27], [0.67, 12.02, 36.95], [-2.0, 12.02, 37.11], [-0.66, 10.69, 34.85], [-0.66, 13.36, 34.85], [-2.0, 12.03, 32.66], [0.67, 12.02, 32.64], [-0.65, 13.35, 30.45], [-0.69, 10.68, 30.45], [3.42, 4.08, 28.34], [-2.0, 12.03, 28.08], [-6.01, 8.02, 39.28], [2.01, 13.36, 39.27], [-4.67, 6.68, 36.95], [0.67, 14.7, 37.11], [2.01, 13.36, 34.85], [-6.01, 8.02, 34.85], [0.67, 14.69, 32.65], [-4.67, 6.68, 32.63], [-6.01, 8.02, 30.47], [2.0, 13.36, 30.44], [6.09, 6.66, 28.35], [0.73, 14.57, 27.71], [-3.34, 10.69, 39.28], [-3.33, 8.02, 39.27], [-2.0, 9.35, 36.95], [-4.67, 9.35, 37.11], [-3.33, 8.02, 34.85], [-3.33, 10.69, 34.85], [-4.67, 9.36, 32.65], [-2.0, 9.35, 32.63], [-3.35, 10.7, 30.45], [-3.33, 8.03, 30.48], [0.66, 1.2, 28.38], [-4.73, 9.48, 27.71], [2.01, 10.69, 39.28], [2.01, 8.02, 39.27], [3.34, 9.35, 36.95], [0.67, 9.35, 37.11], [2.01, 8.02, 34.85], [2.01, 10.69, 34.85], [0.67, 9.35, 32.63], [3.35, 9.36, 32.63], [2.01, 10.68, 30.45], [2.01, 8.02, 30.43], [-2.08, 9.37, 28.35], [0.78, 9.22, 28.03], [-3.34, 5.35, 39.28], [4.68, 10.69, 39.27], [-2.0, 4.01, 36.95], [3.34, 12.02, 37.11], [4.68, 10.69, 34.85], [-3.33, 5.35, 34.85], [3.34, 12.03, 32.64], [-2.0, 4.01, 32.64], [-3.34, 5.37, 30.44], [4.68, 10.7, 30.44], [0.6, 11.95, 28.34], [3.23, 12.11, 28.05], [-0.67, 8.02, 39.28], [-0.66, 5.34, 39.27], [0.67, 6.68, 36.95], [-2.0, 6.68, 37.11], [-0.66, 5.35, 34.85], [-0.66, 8.02, 34.85], [-2.0, 6.68, 32.66], [0.67, 6.68, 32.63], [-0.66, 8.0, 30.42], [-0.66, 5.34, 30.44], [-4.66, 6.82, 28.38], [-1.96, 6.71, 28.02]], "largest_force_eV_per_A": 0.014}, "notes_on_the_results": {"warnings": ["The slab of AlAs carries a field, by which its levels are put 0.23 eV higher at the interface than in its middle. The values are less sure for that.", "Alone, the slab of AlAs has states deep in its gap, as a face that isn't fully reconstructed does. Its bare levels, the dipole and the work may therefore be far from a real surface's."]}, "run_times": ["structure search with the learned potential PET-MAD and D3 (220 atoms): 464 s on 16 vCPUs (AMD EPYC).", "r²SCAN+rVV10 potentials and edges of a bulk crystal in our DFT code (2 atoms): 4 s on 16 vCPUs (AMD EPYC).", "HSE06 band edges of a bulk crystal in our DFT code (2 atoms): 6 s on 16 vCPUs (AMD EPYC).", "r²SCAN+rVV10 relaxation of a slab in our DFT code, 7 runs (108 to 220 atoms): 103 to 1,505 s each on 16 vCPUs (AMD EPYC, Intel Xeon).", "r²SCAN+rVV10 single point of a slab in our DFT code, 3 runs (220 atoms): 360 to 445 s each on 60 vCPUs (AMD EPYC).", "r²SCAN+rVV10 single point of a slab in our DFT code, 4 runs (108 to 112 atoms): 131 to 246 s each on 16 vCPUs (AMD EPYC, Intel Xeon)."]}